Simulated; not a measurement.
{"series": "Diffusion of Cr along the Σ11 (113)[1-10] symmetric tilt boundary of metals", "what_changes": "the host", "about": "These values are gathered from the members' own records, and the series may have further members that aren't given here. A pair of members is compared in the methods that have both. The methods disagree on it if two put it in opposite orders, each by more than any stated margin, and it's otherwise too close to tell if one is within that margin. Signs are counted likewise. A percentage is null where the mean size is within the margin. Agreement between methods doesn't show that they're right.", "quantities": [{"quantity": "activation energy in the easiest direction, in eV", "methods_and_checks": [{"for": ["Ni (fcc)"], "about": "Each activation energy counts from the lowest state in its own cell, so a boundary that binds the mover can have a higher one than the crystal and still carry more. H, B, C, N and O were made to travel only as interstitials. This sort missed its lab check, of activation energies in metals. Differences between guests in one metal were off by 0.41 eV, or 148% of their measured size. Differences between metals' self-diffusion were off by 0.50 eV, or 54% of their measured size. Most guests' measurements are of the triple product, which includes segregation, and were compared with the route's top over the guest in the perfect crystal. The median of three of our higher-energy boundaries stood for a polycrystal. Each was taken in its easiest direction, though a real polycrystal needs the harder ones too."}, {"for": ["Cu (fcc)", "Rh (fcc)", "Ir (fcc)"], "about": "r²SCAN forms and saddles in the DFT code, from a learned potential's search, with the other methods as single points on those structures, scaled to their own lattices. They're at 0 K, with one defect in a small periodic cell. Each activation energy counts from the lowest state in its own cell, so a boundary that binds the mover can have a higher one than the crystal and still carry more. H, B, C, N and O were made to travel only as interstitials. This sort missed its lab check, of activation energies in metals. Differences between guests in one metal were off by 0.41 eV, or 148% of their measured size. Differences between metals' self-diffusion were off by 0.50 eV, or 54% of their measured size. Most guests' measurements are of the triple product, which includes segregation, and were compared with the route's top over the guest in the perfect crystal. The median of three of our higher-energy boundaries stood for a polycrystal. Each was taken in its easiest direction, though a real polycrystal needs the harder ones too."}], "members": [{"member": "Ni (fcc)"}, {"member": "Cu (fcc)", "r²SCAN": 1.4, "PBEsol": 1.47, "RPBE": 1.19}, {"member": "Rh (fcc)", "r²SCAN": 2.35, "PBEsol": 2.75, "RPBE": 2.24}, {"member": "Ir (fcc)", "r²SCAN": 2.66, "PBEsol": 3.03, "RPBE": 2.54}]}, {"quantity": "segregation energy of the lowest state, in eV (negative where it's bound)", "methods_and_checks": [{"for": ["Ni (fcc)"], "about": "Each activation energy counts from the lowest state in its own cell, so a boundary that binds the mover can have a higher one than the crystal and still carry more. H, B, C, N and O were made to travel only as interstitials. This sort missed its lab check, of activation energies in metals. Differences between guests in one metal were off by 0.41 eV, or 148% of their measured size. Differences between metals' self-diffusion were off by 0.50 eV, or 54% of their measured size. Most guests' measurements are of the triple product, which includes segregation, and were compared with the route's top over the guest in the perfect crystal. The median of three of our higher-energy boundaries stood for a polycrystal. Each was taken in its easiest direction, though a real polycrystal needs the harder ones too."}, {"for": ["Cu (fcc)", "Rh (fcc)", "Ir (fcc)"], "about": "r²SCAN forms and saddles in the DFT code, from a learned potential's search, with the other methods as single points on those structures, scaled to their own lattices. They're at 0 K, with one defect in a small periodic cell. Each activation energy counts from the lowest state in its own cell, so a boundary that binds the mover can have a higher one than the crystal and still carry more. H, B, C, N and O were made to travel only as interstitials. This sort missed its lab check, of activation energies in metals. Differences between guests in one metal were off by 0.41 eV, or 148% of their measured size. Differences between metals' self-diffusion were off by 0.50 eV, or 54% of their measured size. Most guests' measurements are of the triple product, which includes segregation, and were compared with the route's top over the guest in the perfect crystal. The median of three of our higher-energy boundaries stood for a polycrystal. Each was taken in its easiest direction, though a real polycrystal needs the harder ones too."}], "members": [{"member": "Ni (fcc)"}, {"member": "Cu (fcc)", "r²SCAN": -0.12, "PBEsol": -0.06, "RPBE": -0.07}, {"member": "Rh (fcc)", "r²SCAN": -0.01, "PBEsol": -0.03, "RPBE": -0.02}, {"member": "Ir (fcc)", "r²SCAN": 0.0, "PBEsol": -0.01, "RPBE": 0.0}]}, {"quantity": "activation energy in the easiest direction less the perfect crystal's, in eV", "methods_and_checks": [{"for": ["Ni (fcc)"], "about": "Each activation energy counts from the lowest state in its own cell, so a boundary that binds the mover can have a higher one than the crystal and still carry more. H, B, C, N and O were made to travel only as interstitials. This sort missed its lab check, of activation energies in metals. Differences between guests in one metal were off by 0.41 eV, or 148% of their measured size. Differences between metals' self-diffusion were off by 0.50 eV, or 54% of their measured size. Most guests' measurements are of the triple product, which includes segregation, and were compared with the route's top over the guest in the perfect crystal. The median of three of our higher-energy boundaries stood for a polycrystal. Each was taken in its easiest direction, though a real polycrystal needs the harder ones too."}, {"for": ["Cu (fcc)", "Rh (fcc)", "Ir (fcc)"], "about": "r²SCAN forms and saddles in the DFT code, from a learned potential's search, with the other methods as single points on those structures, scaled to their own lattices. They're at 0 K, with one defect in a small periodic cell. Each activation energy counts from the lowest state in its own cell, so a boundary that binds the mover can have a higher one than the crystal and still carry more. H, B, C, N and O were made to travel only as interstitials. This sort missed its lab check, of activation energies in metals. Differences between guests in one metal were off by 0.41 eV, or 148% of their measured size. Differences between metals' self-diffusion were off by 0.50 eV, or 54% of their measured size. Most guests' measurements are of the triple product, which includes segregation, and were compared with the route's top over the guest in the perfect crystal. The median of three of our higher-energy boundaries stood for a polycrystal. Each was taken in its easiest direction, though a real polycrystal needs the harder ones too."}], "members": [{"member": "Ni (fcc)"}, {"member": "Cu (fcc)", "r²SCAN": -0.49, "PBEsol": -0.56, "RPBE": -0.46}, {"member": "Rh (fcc)", "r²SCAN": -1.28, "PBEsol": -1.08, "RPBE": -1.05}, {"member": "Ir (fcc)", "r²SCAN": -1.68, "PBEsol": -1.52, "RPBE": -1.47}]}, {"quantity": "activation energy of that mover's dilute flux in the easiest direction less the perfect crystal's, in eV (with the segregation energy counted)", "methods_and_checks": [{"for": ["Ni (fcc)"], "about": "Each activation energy counts from the lowest state in its own cell, so a boundary that binds the mover can have a higher one than the crystal and still carry more. H, B, C, N and O were made to travel only as interstitials. This sort missed its lab check, of activation energies in metals. Differences between guests in one metal were off by 0.41 eV, or 148% of their measured size. Differences between metals' self-diffusion were off by 0.50 eV, or 54% of their measured size. Most guests' measurements are of the triple product, which includes segregation, and were compared with the route's top over the guest in the perfect crystal. The median of three of our higher-energy boundaries stood for a polycrystal. Each was taken in its easiest direction, though a real polycrystal needs the harder ones too."}, {"for": ["Cu (fcc)", "Rh (fcc)", "Ir (fcc)"], "about": "r²SCAN forms and saddles in the DFT code, from a learned potential's search, with the other methods as single points on those structures, scaled to their own lattices. They're at 0 K, with one defect in a small periodic cell. Each activation energy counts from the lowest state in its own cell, so a boundary that binds the mover can have a higher one than the crystal and still carry more. H, B, C, N and O were made to travel only as interstitials. This sort missed its lab check, of activation energies in metals. Differences between guests in one metal were off by 0.41 eV, or 148% of their measured size. Differences between metals' self-diffusion were off by 0.50 eV, or 54% of their measured size. Most guests' measurements are of the triple product, which includes segregation, and were compared with the route's top over the guest in the perfect crystal. The median of three of our higher-energy boundaries stood for a polycrystal. Each was taken in its easiest direction, though a real polycrystal needs the harder ones too."}], "members": [{"member": "Ni (fcc)"}, {"member": "Cu (fcc)", "r²SCAN": -0.61, "PBEsol": -0.62, "RPBE": -0.53}, {"member": "Rh (fcc)", "r²SCAN": -1.29, "PBEsol": -1.11, "RPBE": -1.07}, {"member": "Ir (fcc)", "r²SCAN": -1.68, "PBEsol": -1.54, "RPBE": -1.47}]}]}